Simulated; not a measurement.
{"series": "A film of a polar (Pca2₁) fluorite-type crystal (001), 8 cation planes thick, at the polar bulk's lattice, between Ir(110) electrodes, polarised upwards, with one O moved from the film's outermost layer into the electrode at the top face", "what_changes": "the film", "about": "These values are gathered from the members' own records, and the series may have further members that aren't given here. A pair of members is compared in the methods that have both. The methods disagree on it if two put it in opposite orders, each by more than any stated margin, and it's otherwise too close to tell if one is within that margin. Signs are counted likewise. A percentage is null where the mean size is within the margin. Agreement between methods doesn't show that they're right.", "quantities": [{"quantity": "the energy to make the defect, in eV", "methods_and_checks": ["Each is a shorted, periodic stack at 0 K, relaxed in r²SCAN+rVV10 in VASP from one domain, with interfaces that the learned potential PET-MAD proposed. The other methods are single points on that structure. The electrodes are strained onto the film, by amounts and in cells that can differ between members. An alloy is one ordered arrangement. A stack with an electrode of pure Fe, Co or Ni has collinear spin, and any other has no spin, even if it's magnetic. A defect can trade electrons with the electrodes, and a charged one is then a sheet of charge, which can cost more than a dilute one would. Against measurements of which electrode takes more oxygen from Hf₀.₅Zr₀.₅O₂, three of four pairs are in the right order, which just misses our mark. TiN rightly comes before RuO₂, Mo and Pt, but W wrongly comes after Pt, by 0.3 eV (9%). Faces of nearly the same energy can have very different barriers, and the search can miss a lower one. Between HfO₂, Hf₀.₅Zr₀.₅O₂ and ZrO₂ on one electrode, beyond the usual shift between those films, 30% of the barriers differed by over 0.25 eV (14% of their mean), and the worst by 2.5 eV, which can reverse the change on switching. So such a difference may come from the face that was found, and not from the film or electrode."], "members": [{"member": "HfO₂", "note": "There is one in 79 Å², and the emptied site is 17.9 Å above the bottom cation plane and the atom is 21.1 Å above the bottom cation plane. Its cell has 79 Å², with an electrode strained by up to 4%. It has doubts on a distorted electrode and large moves of the atoms near its defect.", "r²SCAN+rVV10": 4.57, "PBEsol": 4.65, "LDA": 4.69, "RPBE": 4.11}, {"member": "Hf₀.₅Zr₀.₅O₂", "note": "There is one in 79 Å², and the emptied site is 18.0 Å above the bottom cation plane and the atom is 21.2 Å above the bottom cation plane. Its cell has 79 Å², with an electrode strained by up to 4%. It has doubts on a distorted electrode and large moves of the atoms near its defect.", "r²SCAN+rVV10": 4.81, "PBEsol": 5.03, "LDA": 5.13, "RPBE": 4.21}, {"member": "ZrO₂", "note": "There is one in 80 Å², and the emptied site is 18.1 Å above the bottom cation plane and the atom is 21.5 Å above the bottom cation plane. Its cell has 80 Å², with an electrode strained by up to 3%. It has doubts on a distorted electrode and large moves of the atoms near its defect.", "r²SCAN+rVV10": 4.32, "PBEsol": 4.61, "LDA": 4.74, "RPBE": 3.64}], "agreement": {"margin": 0.05, "all methods": {"on_each_member's_sign": {"agree": 3, "disagree": 0}, "on_each_pair's_order": {"agree": 2, "disagree": 0, "too_close_to_tell": 1}}, "PBEsol against r²SCAN+rVV10": {"on_each_member's_sign": {"agree": 3, "disagree": 0}, "on_each_pair's_order": {"agree": 2, "disagree": 0, "too_close_to_tell": 1}, "mean_difference": 0.197, "mean_absolute_difference_as_percent_of_the_mean_size": 4.3, "mean_absolute_difference_in_changes_between_members_as_percent_of_their_mean_size": 42.9}, "LDA against r²SCAN+rVV10": {"on_each_member's_sign": {"agree": 3, "disagree": 0}, "on_each_pair's_order": {"agree": 2, "disagree": 0, "too_close_to_tell": 1}, "mean_difference": 0.287, "mean_absolute_difference_as_percent_of_the_mean_size": 6.3, "mean_absolute_difference_in_changes_between_members_as_percent_of_their_mean_size": 61.2}, "RPBE against r²SCAN+rVV10": {"on_each_member's_sign": {"agree": 3, "disagree": 0}, "on_each_pair's_order": {"agree": 3, "disagree": 0}, "mean_difference": -0.58, "mean_absolute_difference_as_percent_of_the_mean_size": 12.7, "mean_absolute_difference_in_changes_between_members_as_percent_of_their_mean_size": 44.9}}}]}